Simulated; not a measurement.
{"formula": "Nb3Ni", "space_group": "Cmmm", "property": "orbital make-up of the electronic states", "method": {"name": "r²SCAN, with Löwdin's projections of the states", "program": "our DFT code", "known_error": "In our tests on 61 crystals, our DFT code and VASP agreed within 0.05 eV on a centre and 1 point on a share nine times in ten, but another choice of orbitals often changes a share by 10 to 60% of itself, and typically moves a centre by 0.1 eV, or by 0.3 for an early metal's d and 0.7 for a metal's p."}, "notes": ["Our DFT code projects the states on free atoms' orbitals, made orthogonal by Löwdin's method, and our own script averages over energy, so counts and shares are approximate.", "A shell's centre is the mean energy of the middle 80% of its filled states, over all its element's atoms, and its marks are the means around their 10% and 90% points. Its count includes its share of the bonds, so a formally empty shell has one too.", "Energies are from the Fermi level, and states are counted down to −12 eV, or −17 for Nb 4d. A shell may have gaps between its marks, so its centre is a mean and needn't be a level. Weight in a distant band can pull a mark far out, and the centre too.", "Densities of states are of both spins, and are converged to about 5%, except beside narrow peaks and in dips. Those at the Fermi level are averaged over about 0.1 eV, so beside a steep edge they take in its tail.", "The rest of the states lies in shells that aren't named, such as most elements' outer s, or in no orbital, as between the atoms. Most metals' empty p shells aren't projected on, so their neighbours' counts and shares take in part of that weight."], "structure": {"cell": {"a": 3.468, "b": 4.274, "c": 8.668}, "sites": [["Nb", "2a", 0, 0, 0], ["Nb", "4l", 0, 0.5, 0.278], ["Ni", "2d", 0, 0, 0.5]], "relaxed_in": "r²SCAN", "starting_structure": "a guess, made by putting other elements into another crystal's structure, and relaxing or resizing it with learned potentials"}, "values": {"filled_shells": {"Nb 4d": {"electrons_per_atom": 4.3, "centre_eV": -1.92, "lower_mark_eV": -3.7, "upper_mark_eV": -0.4}, "Ni 3d": {"electrons_per_atom": 8.8, "centre_eV": -2.11, "lower_mark_eV": -3.4, "upper_mark_eV": -0.8}}, "states_at_the_fermi_level_per_eV_per_atom": 0.81, "mean_states_per_eV_per_atom_in_ranges_from_the_fermi_level": {"−1.5 to 0 eV": 1.45, "−0.3 to 0 eV": 0.97, "0 to 0.3 eV": 0.76, "0 to 1.5 eV": 0.69}, "shares_at_the_fermi_level_percent": {"Nb 4d": 72, "Ni 3d": 14, "the rest": 13}, "states_at_the_fermi_level_per_eV_per_atom_of_its_element": {"Nb 4d": 0.78, "Ni 3d": 0.46}}, "ground_state": {"method": "r²SCAN", "program": "our DFT code", "energy_above_hull_meV_per_atom": 66, "magnetic_order": "none"}, "notes_on_the_results": {"notes": ["Within 1.5 eV of the Fermi level the density of states, per eV and atom and averaged over about 0.1 eV, is highest (1.92) at −1.40 eV. Within 1.5 eV of the Fermi level it is lowest (0.56) at the upper end of that range.", "The remaining notes are on the crystal's structure and ground state.", "Another structure of this formula, one built by analogy with a form of Nb₃Pt, in space group Pm-3n, lies 6 meV per atom below the crystal."]}, "run_times": {"this_property": ["Our DFT code, r²SCAN single point with density of states (4 atoms, 676 k-points, 4,608-point k-mesh for the density of states): 33 s on 4 vCPUs (AMD EPYC)."]}}